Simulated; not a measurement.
{"series": "the Ge 2p line of Ge that is bonded to three O and one Ge at an interface, from that of the Ge there, by the stack", "what_changes": "the stack, and the atom's own place and strain", "about": "These values are gathered from the members' own records, and the series may have further members that aren't given here. A pair of members is compared in the methods that have both. The methods disagree on it if two put it in opposite orders, each by more than any stated margin, and it's otherwise too close to tell if one is within that margin. Signs are counted likewise. A percentage is null where the mean size is within the margin. Agreement between methods doesn't show that they're right.", "quantities": [{"quantity": "its shift, in eV", "methods_and_checks": ["XPS binding energies by ΔSCF in VASP 6.6.1, with plane waves to 420 eV and PAW potentials, in the screened hybrid HSE06, the meta-GGA r²SCAN and the GGA PBEsol, each self-consistent. A binding energy is the total energy with one core electron taken from one atom, less the ground state's, with the atoms held. The valence electrons relax about the hole. The hole is spherical and has no spin, and the other core electrons are frozen, so there are no multiplets, spin–orbit splittings, satellites or widths. The structures were relaxed beforehand in our DFT code's HSE06. The runs have the one k-point (¼, ¼, ¼). The electron leaves the cell, and the hole's periodic images are removed by this study's own solution of Komsa and Pasquarello's model, with the layers' calculated optical permittivities. That leaves a lone hole at its nearest interface, with the thick layer on each side going on for ever, and with any layer of under 8.5 Å between them as it is. No layer has free carriers. Each binding energy is calculated as a difference from the same line in a gas. A shift uses no measured value. The valence edge of Ge is its bulk's, at the layer's middle in the clean stack, in each functional's own bands, and a crystal's includes spin–orbit coupling. Its distance from this cell's last filled level is our DFT code's, with r²SCAN's for PBEsol. A measurement from the Fermi level is higher by that level's height over the edge. Against measurements, this study's HSE06 values (r²SCAN's at metals) were off on average by 0.32 eV (28.4%) in 55 shifts of atoms at interfaces or defects (with the right sign in 50 of the 51 of 0.3 eV or more), 0.33 eV (12.1%) in 16 shifts between layers (with the right sign in 16 of the 16 of 0.3 eV or more) and 0.42 eV (42% of a typical shift of 1 eV) in 38 lines counted from another element's or from a metal's Fermi level. Our marks are 25% with nine right signs in ten for each of the first two groups, and 0.5 eV for the third. By those, the first misses. Without GeO₂'s values, whose miss led us to change Ge's PAW file, the first group was 0.29 eV (26.6%) off, and the first misses. 49 more measured values have no calculated one. A measured peak's assignment to a bonding is itself often inferred, and some were measured on another shell, as Ga's and Ge's 3d. Of the shifts in the first two groups, Ge's 5 were 0.70 eV (39%) off, too small. As a test of the frozen core, HSE06's shifts between gas molecules were set against all-electron ΔSCF in PySCF: Ge 2p was, on average over 4 shifts, 0.04 eV (1%) too large. Each value is one atom's, in one small model, and atoms of one bonding differ by a few tenths of an eV in a glass. The core is frozen but for the hole."], "members": [{"member": "Ge100 in a stack of GeO₂ on Ge(001), 0.3 Å into the amorphous GeO₂ from interface 2", "HSE06": 1.34, "r²SCAN": 1.31, "PBEsol": 1.16}, {"member": "Ge103 in a stack of GeO₂ on Ge(110), 0.9 Å into the amorphous GeO₂ from interface 1", "HSE06": 1.28, "r²SCAN": 1.26, "PBEsol": 1.12}, {"member": "Ge108 in a stack of GeO₂ on Ge(111), 1.6 Å into the amorphous GeO₂ from interface 1", "HSE06": 1.35, "r²SCAN": 1.31, "PBEsol": 1.15}, {"member": "Ge7 in a stack of GeO₂ on Ge(001) (model 2), 0.2 Å into the amorphous GeO₂ from interface 2", "HSE06": 1.4, "r²SCAN": 1.36, "PBEsol": 1.21}], "agreement": {"margin": 0.1, "all methods": {"on_each_member's_sign": {"agree": 4, "disagree": 0}, "on_each_pair's_order": {"agree": 0, "disagree": 0, "too_close_to_tell": 6}}, "r²SCAN against HSE06": {"on_each_member's_sign": {"agree": 4, "disagree": 0}, "on_each_pair's_order": {"agree": 0, "disagree": 0, "too_close_to_tell": 6}, "mean_difference": -0.0325, "mean_absolute_difference_as_percent_of_the_mean_size": 2.4, "mean_absolute_difference_in_changes_between_members_as_percent_of_their_mean_size": null}, "PBEsol against HSE06": {"on_each_member's_sign": {"agree": 4, "disagree": 0}, "on_each_pair's_order": {"agree": 0, "disagree": 0, "too_close_to_tell": 6}, "mean_difference": -0.183, "mean_absolute_difference_as_percent_of_the_mean_size": 13.6, "mean_absolute_difference_in_changes_between_members_as_percent_of_their_mean_size": null}}}]}